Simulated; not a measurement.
{"material": "Fm-3m ZrO₂(110) on P3₁21 Te(10-10)", "family": "junctions of semiconductors and insulators", "design": {"substrate": "Te", "film": "ZrO2 Fm-3m", "fit": 1}, "method": "One abrupt interface between two stoichiometric slabs in vacuum, at 0 K, with the film strained to the substrate. Indices are on the axes of each space group's standard setting. Each crystal was relaxed beforehand in r²SCAN+rVV10 in VASP. The learned potential PET-MAD ranked its faces and endings, and with D3 chose the arrangement, and but for magnetic metals and some other magnets set the film's thinning and inner displacements and each slab's far face, which DFT holds as they are. r²SCAN+rVV10 in our DFT code (PAW, 480 eV, dipole correction) relaxed up to 6 Å on each side of the interface, and the same atoms of each slab alone, for up to three pairs of endings. The values are those of the pair with the highest work of separation less the cost of its two cuts, which is the potential's less what the bare slabs gain in DFT. Band edges are those of the unstrained bulk crystals in HSE06, plus any spin–orbit shift from r²SCAN in VASP, lined up by the atoms' potentials in each slab's middle, and followed to the interface along any field there.", "check_against_measurements": {"summary": "The valence offsets were compared with published measurements on 103 pairs, whatever face was measured, and the conduction offsets on 40, many of them derived from measured gaps. They were 0.91 and 0.93 eV off (root mean square). Half of the valence offsets were within 0.38 eV, but 19 missed by over 1 eV, and the worst by 3.9 eV. Sorted afterwards, those with a face that is said to be made neutral by a partly filled plane, or with a warning of a field, did no better than predicting no change, and those with a gap of over 6 eV were about 1.2 eV off. The work and the dipole are unchecked. About a fifth of the library was added after this comparison: most of its magnets, ordered alloys and semimetals, every crystal of over 24 atoms, and those with Pr, Nd or a noble gas.", "properties": {"valence offset": {"bar": "missed, with a mean error in a change of 0.92 eV, against a bar of 0.35 and 1.76 for predicting no change", "least_change_taken_as_resolved": "0.95 eV"}, "conduction offset": {"bar": "missed, with a mean error in a change of 0.70 eV, against a bar of 0.35 and 1.42 for predicting no change", "least_change_taken_as_resolved": "0.95 eV"}}}, "known_limit": "Our DFT code often warns that a k-mesh, which is shifted off Γ, lacks the crystal's symmetry. For 107 bulk crystals with that warning, the HSE06 gaps were within 0.1 eV of VASP's. Its effect on the slabs is untested.", "warnings": ["Nothing tests how far the two crystals would react in time, or whether this interface could be grown. Other faces, endings or oxygen contents can give very different values."], "substrate": {"formula": "Te", "space_group": "P3_121", "lattice_lengths_A": [4.467, 4.467, 5.95], "face": "(10-10)", "cells_in_the_ending": 1, "outer_planes_before_relaxing": "Te, Te at 1.0 Å, Te at 2.1 Å", "hse06_gap_eV": 0.41, "r2scan_rvv10_gap_without_spin_orbit_coupling_eV": 0.34, "spin_orbit_coupling_included": true, "bare_ionisation_energy_eV": 4.7, "bare_electron_affinity_eV": 4.29}, "film": {"formula": "ZrO2", "space_group": "Fm-3m", "lattice_lengths_A": [5.081, 5.081, 5.081], "face": "(110)", "cells_in_the_ending": 1, "outer_planes_before_relaxing": "ZrO₂, ZrO₂ at 1.8 Å", "on_the_relaxed_bare_face": "each element's outermost atom lies at a depth of 0.0 Å for O and 0.3 Å for Zr", "note": "The lattice lengths are the unstrained crystal's, and the bare levels the strained film's.", "hse06_gap_eV": 5.0, "r2scan_rvv10_gap_without_spin_orbit_coupling_eV": 3.89, "spin_orbit_coupling_included": true, "bare_ionisation_energy_eV": 6.35, "bare_electron_affinity_eV": 1.36}, "fit": "3 cells of ZrO₂(110) on 2 of Te(10-10), with [1-1-2] along [0001], in 53.2 Å² and 135 atoms; the film is strained by +1.5% and −4.4% in the plane and +1.1% along its normal", "values": {"valence_offset_eV": -2.46, "conduction_offset_eV": 2.12, "work_of_separation_J_per_m2": 0.52, "shortest_distance_across_A": 2.38, "interface_dipole_eV": -0.81, "alignment": "straddling (type I), with the lower conduction edge in Te and the higher valence edge in Te"}, "standard_errors": {}, "definitions": {"valence_offset_eV": "The film's valence edge less the substrate's.", "conduction_offset_eV": "The film's conduction edge less the substrate's.", "work_of_separation_J_per_m2": "The energy to part the interface into two relaxed slabs, with the film still strained.", "shortest_distance_across_A": "The shortest distance between an atom of the substrate and one of the film.", "interface_dipole_eV": "How far joining raises the film's levels against the substrate's, from where a common vacuum level puts them."}, "search": ["the learned potential PET-MAD, with D3's dispersion, relaxed 32 placings, and has a work of separation of 0.58 J/m² for this one", "Te ends, before relaxing and in one cell of its face, in Te, Te at 1.0 Å, Te at 2.1 Å", "ZrO₂ ends, before relaxing and in one cell of its face, in ZrO₂, ZrO₂ at 1.8 Å"], "other_endings": [], "bonding": "shortest distance across 2.38 Å (O–Te, the film's atom first); contacts within 1.17 times their covalent radii and 0.7 Å of both atoms' shortest: O–Te 1.9 per nm² at 2.38 Å, Zr–Te 3.8 per nm² at 3.07–3.40 Å", "structure": {"cell_A": [[0.0, 5.95, 0.0], [-8.933, 0.0, 0.0], [0.0, 0.0, 56.0]], "symbols": "Te Te Te Te Te Te Te Te Te Te Te Te Te Te Te Te Te Te Te Te Te Te Te Te Te Te Te Te Te Te Te Te Te Te Te Te Zr O O Zr O O Zr O O Zr O O Zr O O Zr O O Zr O O Zr O O Zr O O Zr O O Zr O O Zr O O Zr O O Zr O O Zr O O Zr O O Zr O O Zr O O Zr O O Zr O O Zr O O Zr O O Zr O O Zr O O Zr O O Zr O O Zr O O Zr O O Zr O O Zr O O Zr O O Zr O O Zr O O", "substrate_atoms": 36, "positions_from_the_learned_potential_A": [[-1.72, 5.84, 6.94], [-3.4, 1.9, 7.85], [-1.65, 3.88, 8.96], [-3.89, 5.94, 10.86], [-1.18, 1.98, 11.87], [-3.87, 3.97, 12.9], [-1.64, 0.0, 14.71], [-3.42, 1.98, 15.74], [-1.64, 3.97, 16.77], [-3.87, 0.0, 18.58], [-1.18, 1.98, 19.61], [-3.87, 3.97, 20.63], [-1.64, 0.0, 22.45], [-3.42, 1.98, 23.48], [-1.68, 3.97, 24.49], [-3.91, 5.93, 26.54], [-1.39, 1.93, 27.49], [-3.71, 3.98, 28.57], [-6.18, 5.84, 6.94], [-7.86, 1.9, 7.85], [-6.12, 3.88, 8.96], [-8.36, 5.94, 10.86], [-5.65, 1.98, 11.87], [-8.34, 3.97, 12.9], [-6.11, 0.0, 14.71], [-7.88, 1.98, 15.74], [-6.11, 3.97, 16.77], [-8.34, 0.0, 18.58], [-5.65, 1.98, 19.61], [-8.34, 3.97, 20.63], [-6.11, 0.0, 22.45], [-7.88, 1.98, 23.48], [-6.12, 3.97, 24.48], [-8.45, 0.13, 26.34], [-5.61, 2.03, 27.61], [-8.35, 3.92, 28.1], [-8.66, 4.45, 48.81], [-0.5, 0.48, 49.06], [-7.86, 2.48, 49.06], [-8.65, 1.47, 47.37], [-6.44, 1.48, 47.2], [-7.9, 5.42, 47.2], [-8.66, 4.45, 45.33], [-0.47, 0.51, 45.4], [-7.89, 2.46, 45.4], [-8.65, 1.48, 43.59], [-6.43, 1.49, 43.59], [-7.9, 5.42, 43.59], [-8.65, 4.45, 41.77], [-0.48, 0.5, 41.77], [-7.9, 2.45, 41.77], [-8.65, 1.48, 39.96], [-6.43, 1.49, 39.96], [-7.9, 5.42, 39.96], [-8.65, 4.45, 38.14], [-0.48, 0.5, 38.14], [-7.9, 2.45, 38.14], [-8.65, 1.48, 36.33], [-6.43, 1.49, 36.33], [-7.9, 5.42, 36.33], [-8.65, 4.44, 34.57], [-0.52, 0.45, 34.53], [-7.94, 2.41, 34.52], [-8.64, 1.49, 32.56], [-6.42, 1.53, 32.72], [-7.86, 5.47, 32.74], [-8.62, 4.49, 31.08], [-0.52, 0.46, 30.91], [-7.86, 2.44, 30.87], [-2.7, 0.48, 48.81], [-3.48, 2.47, 49.06], [-1.91, 4.47, 49.06], [-2.7, 3.46, 47.37], [-0.48, 3.46, 47.2], [-1.94, 1.45, 47.2], [-2.7, 0.49, 45.33], [-3.45, 2.49, 45.4], [-1.93, 4.45, 45.4], [-2.7, 3.46, 43.59], [-0.48, 3.48, 43.59], [-1.94, 1.46, 43.59], [-2.7, 0.48, 41.77], [-3.46, 2.49, 41.77], [-1.94, 4.43, 41.77], [-2.7, 3.46, 39.96], [-0.48, 3.48, 39.96], [-1.94, 1.46, 39.96], [-2.7, 0.48, 38.14], [-3.46, 2.49, 38.14], [-1.94, 4.43, 38.14], [-2.7, 3.46, 36.33], [-0.48, 3.48, 36.33], [-1.94, 1.46, 36.33], [-2.69, 0.48, 34.58], [-3.5, 2.44, 34.54], [-1.97, 4.38, 34.51], [-2.69, 3.49, 32.55], [-0.45, 3.51, 32.7], [-1.93, 1.51, 32.71], [-2.68, 0.5, 31.1], [-3.47, 2.45, 30.78], [-1.95, 4.46, 30.87], [-5.68, 2.47, 48.81], [-6.46, 4.45, 49.06], [-4.88, 0.5, 49.06], [-5.67, 5.44, 47.37], [-3.46, 5.45, 47.2], [-4.92, 3.44, 47.2], [-5.68, 2.47, 45.33], [-6.42, 4.48, 45.4], [-4.91, 0.48, 45.4], [-5.68, 5.44, 43.59], [-3.46, 5.46, 43.59], [-4.92, 3.44, 43.59], [-5.68, 2.47, 41.77], [-6.43, 4.47, 41.77], [-4.92, 0.47, 41.77], [-5.68, 5.44, 39.96], [-3.46, 5.46, 39.96], [-4.92, 3.44, 39.96], [-5.68, 2.47, 38.14], [-6.43, 4.47, 38.14], [-4.92, 0.47, 38.14], [-5.68, 5.44, 36.33], [-3.46, 5.46, 36.33], [-4.92, 3.44, 36.33], [-5.66, 2.45, 34.57], [-6.45, 4.41, 34.52], [-4.96, 0.42, 34.52], [-5.67, 5.45, 32.57], [-3.42, 5.49, 32.74], [-4.87, 3.46, 32.67], [-5.7, 2.46, 31.06], [-6.48, 4.44, 30.9], [-4.88, 0.49, 30.93]], "relaxed_positions_A": [[-1.72, 5.84, 6.94], [-3.4, 1.9, 7.85], [-1.65, 3.88, 8.96], [-3.89, 5.94, 10.86], [-1.18, 1.98, 11.87], [-3.87, 3.97, 12.9], [-1.64, 0.0, 14.71], [-3.42, 1.98, 15.74], [-1.64, 3.97, 16.77], [-3.87, 0.0, 18.58], [-1.18, 1.98, 19.61], [-3.87, 3.97, 20.63], [-1.64, 0.0, 22.45], [-3.42, 1.98, 23.48], [-1.68, 3.97, 24.49], [-3.79, 5.86, 26.64], [-1.33, 1.84, 27.38], [-3.61, 3.82, 28.74], [-6.18, 5.84, 6.94], [-7.86, 1.9, 7.85], [-6.12, 3.88, 8.96], [-8.36, 5.94, 10.86], [-5.65, 1.98, 11.87], [-8.34, 3.97, 12.9], [-6.11, 0.0, 14.71], [-7.88, 1.98, 15.74], [-6.11, 3.97, 16.77], [-8.34, 0.0, 18.58], [-5.65, 1.98, 19.61], [-8.34, 3.97, 20.63], [-6.11, 0.0, 22.45], [-7.88, 1.98, 23.48], [-6.1, 3.98, 24.48], [-8.39, 0.04, 26.24], [-5.49, 1.97, 27.67], [-8.31, 3.88, 28.06], [-8.68, 4.43, 48.8], [-0.52, 0.46, 49.05], [-7.88, 2.47, 49.05], [-8.67, 1.45, 47.36], [-6.46, 1.46, 47.2], [-7.92, 5.4, 47.2], [-8.68, 4.44, 45.32], [-0.49, 0.49, 45.39], [-7.91, 2.45, 45.39], [-8.68, 1.46, 43.58], [-6.45, 1.48, 43.58], [-7.92, 5.41, 43.58], [-8.68, 4.43, 41.77], [-0.5, 0.49, 41.77], [-7.92, 2.43, 41.77], [-8.68, 1.46, 39.95], [-6.45, 1.48, 39.95], [-7.92, 5.41, 39.95], [-8.68, 4.43, 38.13], [-0.5, 0.49, 38.13], [-7.92, 2.43, 38.13], [-8.68, 1.46, 36.32], [-6.45, 1.48, 36.32], [-7.92, 5.41, 36.32], [-8.66, 4.42, 34.55], [-0.56, 0.44, 34.5], [-7.96, 2.39, 34.51], [-8.67, 1.47, 32.55], [-6.46, 1.51, 32.71], [-7.88, 5.45, 32.73], [-8.63, 4.46, 31.06], [-0.54, 0.43, 30.91], [-7.88, 2.42, 30.85], [-2.72, 0.47, 48.8], [-3.5, 2.45, 49.05], [-1.93, 4.45, 49.05], [-2.72, 3.44, 47.36], [-0.51, 3.45, 47.2], [-1.96, 1.44, 47.2], [-2.72, 0.47, 45.32], [-3.47, 2.48, 45.39], [-1.95, 4.43, 45.39], [-2.72, 3.44, 43.58], [-0.5, 3.46, 43.58], [-1.96, 1.44, 43.58], [-2.72, 0.47, 41.77], [-3.48, 2.47, 41.77], [-1.96, 4.42, 41.77], [-2.72, 3.44, 39.95], [-0.5, 3.46, 39.95], [-1.96, 1.44, 39.95], [-2.72, 0.47, 38.13], [-3.48, 2.47, 38.13], [-1.96, 4.42, 38.13], [-2.72, 3.44, 36.32], [-0.5, 3.46, 36.32], [-1.96, 1.44, 36.32], [-2.72, 0.46, 34.56], [-3.52, 2.43, 34.52], [-1.99, 4.35, 34.48], [-2.7, 3.48, 32.58], [-0.47, 3.49, 32.68], [-1.98, 1.51, 32.69], [-2.71, 0.48, 31.08], [-3.46, 2.42, 30.66], [-2.0, 4.44, 30.86], [-5.7, 2.45, 48.8], [-6.48, 4.43, 49.05], [-4.91, 0.48, 49.05], [-5.7, 5.42, 47.36], [-3.48, 5.43, 47.2], [-4.94, 3.42, 47.2], [-5.7, 2.45, 45.32], [-6.45, 4.46, 45.39], [-4.93, 0.46, 45.39], [-5.7, 5.43, 43.58], [-3.48, 5.44, 43.58], [-4.94, 3.42, 43.58], [-5.7, 2.45, 41.77], [-6.45, 4.45, 41.77], [-4.94, 0.45, 41.77], [-5.7, 5.43, 39.95], [-3.48, 5.44, 39.95], [-4.94, 3.42, 39.95], [-5.7, 2.45, 38.13], [-6.45, 4.45, 38.13], [-4.94, 0.45, 38.13], [-5.7, 5.43, 36.32], [-3.48, 5.44, 36.32], [-4.94, 3.42, 36.32], [-5.69, 2.43, 34.55], [-6.47, 4.39, 34.5], [-4.98, 0.4, 34.51], [-5.69, 5.43, 32.57], [-3.45, 5.47, 32.73], [-4.87, 3.42, 32.62], [-5.75, 2.43, 31.02], [-6.51, 4.43, 30.9], [-4.9, 0.48, 30.96]], "largest_force_eV_per_A": 0.066}, "notes_on_the_results": {"warnings": ["In the slab of ZrO₂, the elements' potentials have shifted from the bulk's by amounts that differ by 0.26 eV, and their mean places its edges."]}, "run_times": ["structure search with the learned potential PET-MAD and D3 (135 atoms): 373 s on 16 vCPUs (AMD EPYC).", "r²SCAN+rVV10 potentials and edges of a bulk crystal in our DFT code, 2 runs (3 atoms): 3 to 4 s each on 16 vCPUs (AMD EPYC).", "HSE06 band edges of a bulk crystal in our DFT code, 2 runs (3 atoms): 7 s each on 16 vCPUs (AMD EPYC, Intel Xeon).", "r²SCAN+rVV10 relaxation of a slab in our DFT code, 3 runs (36 to 135 atoms): 69 to 1,030 s each on 16 vCPUs (Intel Xeon).", "r²SCAN+rVV10 single point of a slab in our DFT code, 3 runs (36 to 135 atoms): 39 to 322 s each on 16 vCPUs (Intel Xeon)."]}